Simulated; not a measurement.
{"series": "Solutes and the host's own atoms diffusing along the Σ5 (210)[001] symmetric tilt boundary of Rh (fcc)", "what_changes": "the moving element", "about": "These values are gathered from the members' own records, and the series may have further members that aren't given here. A pair of members is compared in the methods that have both. The methods disagree on it if two put it in opposite orders, each by more than any stated margin, and it's otherwise too close to tell if one is within that margin. Signs are counted likewise. A percentage is null where the mean size is within the margin. Agreement between methods doesn't show that they're right.", "quantities": [{"quantity": "activation energy in the easiest direction, in eV", "methods_and_checks": [{"for": ["H", "Li", "Be", "B", "C", "N", "O", "F", "Mg", "Al", "Si", "P", "S", "Cl", "Ar", "Ca", "Sc", "Ti", "V", "Ni", "Cu", "Zn", "Ga", "Ge", "As", "Se", "Br", "Y", "Zr", "Nb", "Mo", "Ru", "Rh's own atoms", "Pd", "Ag", "In", "Sn", "Sb", "Te", "La", "Hf", "Ta", "W", "Re", "Os", "Ir", "Pt", "Au", "Pb", "Bi"], "about": "r²SCAN forms and saddles in the DFT code, from a learned potential's search, with the other methods as single points on those structures, scaled to their own lattices. They're at 0 K, with one defect in a small periodic cell. Each activation energy counts from the lowest state in its own cell, so a boundary that binds the mover can have a higher one than the crystal and still carry more. H, B, C, N and O were made to travel only as interstitials. This sort missed its lab check, of activation energies in metals. Differences between guests in one metal were off by 0.41 eV, or 148% of their measured size. Differences between metals' self-diffusion were off by 0.50 eV, or 54% of their measured size. Most guests' measurements are of the triple product, which includes segregation, and were compared with the route's top over the guest in the perfect crystal. The median of three of our higher-energy boundaries stood for a polycrystal. Each was taken in its easiest direction, though a real polycrystal needs the harder ones too."}, {"for": ["Cr", "Mn", "Co"], "about": "r²SCAN forms and saddles in the DFT code, from a learned potential's search, with the other methods as single points on those structures, scaled to their own lattices. They're at 0 K, with one defect in a small periodic cell. Each activation energy counts from the lowest state in its own cell, so a boundary that binds the mover can have a higher one than the crystal and still carry more. H, B, C, N and O were made to travel only as interstitials. This sort missed its lab check, of activation energies in metals. Differences between guests in one metal were off by 0.41 eV, or 148% of their measured size. Differences between metals' self-diffusion were off by 0.50 eV, or 54% of their measured size. Most guests' measurements are of the triple product, which includes segregation, and were compared with the route's top over the guest in the perfect crystal. The median of three of our higher-energy boundaries stood for a polycrystal. Each was taken in its easiest direction, though a real polycrystal needs the harder ones too."}], "members": [{"member": "H", "r²SCAN": 0.31, "PBEsol": 0.4, "RPBE": 0.29}, {"member": "Li", "note": "For Li in place of Rh, with one Rh vacancy, at the boundary: in this narrow cell it can travel through its periodic image, by a closed row of displaced atoms or by leaving a part of itself behind, which is no lone defect's route. Such forms, and the hops whose proposed paths do so, were set aside. ", "r²SCAN": 1.37, "PBEsol": 1.53, "RPBE": 1.35}, {"member": "Be", "r²SCAN": 1.71, "PBEsol": 1.84, "RPBE": 1.59}, {"member": "B", "r²SCAN": 1.41, "PBEsol": 1.46, "RPBE": 1.32}, {"member": "C", "r²SCAN": 1.14, "PBEsol": 1.32, "RPBE": 1.08}, {"member": "N", "r²SCAN": 0.68, "PBEsol": 0.84, "RPBE": 0.57}, {"member": "O", "r²SCAN": 0.86, "PBEsol": 0.89, "RPBE": 0.66}, {"member": "F", "r²SCAN": 0.77, "PBEsol": 0.79, "RPBE": 0.64}, {"member": "Mg", "r²SCAN": 2.28, "PBEsol": 2.43, "RPBE": 2.11}, {"member": "Al", "r²SCAN": 1.74, "PBEsol": 1.91, "RPBE": 1.6}, {"member": "Si", "note": "For Si in place of Rh, with one Rh vacancy, at the boundary: in this narrow cell it can travel through its periodic image, by a closed row of displaced atoms or by leaving a part of itself behind, which is no lone defect's route. Such forms, and the hops whose proposed paths do so, were set aside. ", "r²SCAN": 1.48, "PBEsol": 1.59, "RPBE": 1.33}, {"member": "P", "r²SCAN": 1.35, "PBEsol": 1.52, "RPBE": 1.29}, {"member": "S", "r²SCAN": 1.1, "PBEsol": 1.17, "RPBE": 1.04}, {"member": "Cl", "r²SCAN": 0.96, "PBEsol": 1.08, "RPBE": 0.9}, {"member": "Ar", "r²SCAN": 2.15, "PBEsol": 2.32, "RPBE": 2.03}, {"member": "Ca", "note": "For Ca in place of Rh, with one Rh vacancy, at the boundary: in this narrow cell it can travel through its periodic image, by a closed row of displaced atoms or by leaving a part of itself behind, which is no lone defect's route. Such forms, and the hops whose proposed paths do so, were set aside. For Ca in place of Rh, with one Rh vacancy, at the boundary: its highest hop along [001] moves 4 atoms at once, by 6.9 Å in all, in a cell only 8.5 Å wide, so its barrier may depend on that width.", "r²SCAN": 2.69, "PBEsol": 2.96, "RPBE": 2.51}, {"member": "Sc", "note": "For Sc in place of Rh, with one Rh vacancy, at the boundary: in this narrow cell it can travel through its periodic image, by a closed row of displaced atoms or by leaving a part of itself behind, which is no lone defect's route. Such forms, and the hops whose proposed paths do so, were set aside. ", "r²SCAN": 2.36, "PBEsol": 2.59, "RPBE": 2.16}, {"member": "Ti", "r²SCAN": 2.0, "PBEsol": 2.07, "RPBE": 1.83}, {"member": "V", "r²SCAN": 1.76, "PBEsol": 1.9, "RPBE": 1.62}, {"member": "Cr", "r²SCAN": 1.76, "PBEsol": 1.91, "RPBE": 1.61}, {"member": "Mn", "r²SCAN": 1.83, "PBEsol": 1.88, "RPBE": 1.63}, {"member": "Co", "r²SCAN": 1.62, "PBEsol": 1.73, "RPBE": 1.49}, {"member": "Ni", "r²SCAN": 1.51, "PBEsol": 1.63, "RPBE": 1.41}, {"member": "Cu", "r²SCAN": 1.6, "PBEsol": 1.75, "RPBE": 1.53}, {"member": "Zn", "r²SCAN": 1.77, "PBEsol": 1.89, "RPBE": 1.63}, {"member": "Ga", "r²SCAN": 1.79, "PBEsol": 1.95, "RPBE": 1.68}, {"member": "Ge", "r²SCAN": 1.67, "PBEsol": 1.84, "RPBE": 1.55}, {"member": "As", "r²SCAN": 1.56, "PBEsol": 1.69, "RPBE": 1.42}, {"member": "Se", "r²SCAN": 1.36, "PBEsol": 1.48, "RPBE": 1.24}, {"member": "Br", "r²SCAN": 1.33, "PBEsol": 1.42, "RPBE": 1.26}, {"member": "Y", "r²SCAN": 2.75, "PBEsol": 2.91, "RPBE": 2.5}, {"member": "Zr", "r²SCAN": 2.27, "PBEsol": 2.45, "RPBE": 2.09}, {"member": "Nb", "r²SCAN": 2.17, "PBEsol": 2.33, "RPBE": 1.98}, {"member": "Mo", "r²SCAN": 2.13, "PBEsol": 2.33, "RPBE": 1.95}, {"member": "Ru", "r²SCAN": 2.16, "PBEsol": 2.29, "RPBE": 1.97}, {"member": "Rh's own atoms", "r²SCAN": 1.97, "PBEsol": 2.1, "RPBE": 1.8}, {"member": "Pd", "r²SCAN": 2.38, "PBEsol": 2.56, "RPBE": 2.2}, {"member": "Ag", "r²SCAN": 2.57, "PBEsol": 2.71, "RPBE": 2.35}, {"member": "In", "r²SCAN": 2.3, "PBEsol": 2.45, "RPBE": 2.11}, {"member": "Sn", "r²SCAN": 2.01, "PBEsol": 2.18, "RPBE": 1.83}, {"member": "Sb", "r²SCAN": 1.98, "PBEsol": 2.12, "RPBE": 1.82}, {"member": "Te", "r²SCAN": 2.04, "PBEsol": 2.19, "RPBE": 1.87}, {"member": "La", "note": "For La as an interstitial, or on a site beside an interstitial Rh atom, at the boundary: in this narrow cell it can travel through its periodic image, by a closed row of displaced atoms or by leaving a part of itself behind, which is no lone defect's route. Such forms, and the hops whose proposed paths do so, were set aside. ", "r²SCAN": 3.36, "PBEsol": 3.45, "RPBE": 3.06}, {"member": "Hf", "note": "For Hf in place of Rh, with one Rh vacancy, at the boundary: in this narrow cell it can travel through its periodic image, by a closed row of displaced atoms or by leaving a part of itself behind, which is no lone defect's route. Such forms, and the hops whose proposed paths do so, were set aside. ", "r²SCAN": 2.37, "PBEsol": 2.6, "RPBE": 2.21}, {"member": "Ta", "r²SCAN": 2.24, "PBEsol": 2.35, "RPBE": 2.05}, {"member": "W", "r²SCAN": 2.21, "PBEsol": 2.43, "RPBE": 2.02}, {"member": "Re", "r²SCAN": 2.25, "PBEsol": 2.38, "RPBE": 2.05}, {"member": "Os", "r²SCAN": 2.32, "PBEsol": 2.44, "RPBE": 2.1}, {"member": "Ir", "note": "For Ir as an interstitial, or on a site beside an interstitial Rh atom, at the boundary: at its highest point along [001] the two sides have sheared by 0.4 Å, which one defect couldn't do to a wide boundary, so that barrier may depend on the cell's width.", "r²SCAN": 2.22, "PBEsol": 2.38, "RPBE": 2.01}, {"member": "Pt", "r²SCAN": 2.38, "PBEsol": 2.56, "RPBE": 2.14}, {"member": "Au", "r²SCAN": 2.58, "PBEsol": 2.73, "RPBE": 2.34}, {"member": "Pb", "note": "For Pb in place of Rh, with one Rh vacancy, at the boundary: in this narrow cell it can travel through its periodic image, by a closed row of displaced atoms or by leaving a part of itself behind, which is no lone defect's route. Such forms, and the hops whose proposed paths do so, were set aside. ", "r²SCAN": 2.18, "PBEsol": 2.34, "RPBE": 2.01}, {"member": "Bi", "note": "For Bi in place of Rh, with one Rh vacancy, at the boundary: in this narrow cell it can travel through its periodic image, by a closed row of displaced atoms or by leaving a part of itself behind, which is no lone defect's route. Such forms, and the hops whose proposed paths do so, were set aside. ", "r²SCAN": 2.08, "PBEsol": 2.28, "RPBE": 1.98}], "agreement": {"margin": 0.05, "PBEsol against r²SCAN": {"on_each_member's_sign": {"agree": 53, "disagree": 0}, "on_each_pair's_order": {"agree": 1267, "disagree": 1, "too_close_to_tell": 110}, "mean_difference": 0.142, "mean_absolute_difference_as_percent_of_the_mean_size": 7.6, "mean_absolute_difference_in_changes_between_members_as_percent_of_their_mean_size": 8.4}, "RPBE against r²SCAN": {"on_each_member's_sign": {"agree": 53, "disagree": 0}, "on_each_pair's_order": {"agree": 1261, "disagree": 0, "too_close_to_tell": 117}, "mean_difference": -0.152, "mean_absolute_difference_as_percent_of_the_mean_size": 8.1, "mean_absolute_difference_in_changes_between_members_as_percent_of_their_mean_size": 10.4}}}, {"quantity": "segregation energy of the lowest state, in eV (negative where it's bound)", "methods_and_checks": [{"for": ["H", "Li", "Be", "B", "C", "N", "O", "F", "Mg", "Al", "Si", "P", "S", "Cl", "Ar", "Ca", "Sc", "Ti", "V", "Ni", "Cu", "Zn", "Ga", "Ge", "As", "Se", "Br", "Y", "Zr", "Nb", "Mo", "Ru", "Pd", "Ag", "In", "Sn", "Sb", "Te", "La", "Hf", "Ta", "W", "Re", "Os", "Ir", "Pt", "Au", "Pb", "Bi"], "about": "r²SCAN forms and saddles in the DFT code, from a learned potential's search, with the other methods as single points on those structures, scaled to their own lattices. They're at 0 K, with one defect in a small periodic cell. Each activation energy counts from the lowest state in its own cell, so a boundary that binds the mover can have a higher one than the crystal and still carry more. H, B, C, N and O were made to travel only as interstitials. This sort missed its lab check, of activation energies in metals. Differences between guests in one metal were off by 0.41 eV, or 148% of their measured size. Differences between metals' self-diffusion were off by 0.50 eV, or 54% of their measured size. Most guests' measurements are of the triple product, which includes segregation, and were compared with the route's top over the guest in the perfect crystal. The median of three of our higher-energy boundaries stood for a polycrystal. Each was taken in its easiest direction, though a real polycrystal needs the harder ones too."}, {"for": ["Cr", "Mn", "Co"], "about": "r²SCAN forms and saddles in the DFT code, from a learned potential's search, with the other methods as single points on those structures, scaled to their own lattices. They're at 0 K, with one defect in a small periodic cell. Each activation energy counts from the lowest state in its own cell, so a boundary that binds the mover can have a higher one than the crystal and still carry more. H, B, C, N and O were made to travel only as interstitials. This sort missed its lab check, of activation energies in metals. Differences between guests in one metal were off by 0.41 eV, or 148% of their measured size. Differences between metals' self-diffusion were off by 0.50 eV, or 54% of their measured size. Most guests' measurements are of the triple product, which includes segregation, and were compared with the route's top over the guest in the perfect crystal. The median of three of our higher-energy boundaries stood for a polycrystal. Each was taken in its easiest direction, though a real polycrystal needs the harder ones too."}], "members": [{"member": "H", "r²SCAN": -0.46, "PBEsol": -0.47, "RPBE": -0.39}, {"member": "Li", "note": "For Li in place of Rh, with one Rh vacancy, at the boundary: in this narrow cell it can travel through its periodic image, by a closed row of displaced atoms or by leaving a part of itself behind, which is no lone defect's route. Such forms, and the hops whose proposed paths do so, were set aside. ", "r²SCAN": -0.21, "PBEsol": -0.34, "RPBE": -0.24}, {"member": "Be", "r²SCAN": -1.17, "PBEsol": -1.27, "RPBE": -1.13}, {"member": "B", "r²SCAN": -1.2, "PBEsol": -1.27, "RPBE": -1.04}, {"member": "C", "r²SCAN": -1.04, "PBEsol": -1.09, "RPBE": -0.89}, {"member": "N", "r²SCAN": -1.18, "PBEsol": -1.23, "RPBE": -1.05}, {"member": "O", "r²SCAN": -1.49, "PBEsol": -1.65, "RPBE": -1.37}, {"member": "F", "r²SCAN": -1.37, "PBEsol": -1.39, "RPBE": -1.23}, {"member": "Mg", "r²SCAN": -0.43, "PBEsol": -0.53, "RPBE": -0.46}, {"member": "Al", "r²SCAN": -0.28, "PBEsol": -0.35, "RPBE": -0.27}, {"member": "Si", "note": "For Si in place of Rh, with one Rh vacancy, at the boundary: in this narrow cell it can travel through its periodic image, by a closed row of displaced atoms or by leaving a part of itself behind, which is no lone defect's route. Such forms, and the hops whose proposed paths do so, were set aside. ", "r²SCAN": -0.91, "PBEsol": -0.95, "RPBE": -0.88}, {"member": "P", "r²SCAN": -1.89, "PBEsol": -1.89, "RPBE": -1.85}, {"member": "S", "r²SCAN": -1.8, "PBEsol": -1.81, "RPBE": -1.65}, {"member": "Cl", "r²SCAN": -1.55, "PBEsol": -1.58, "RPBE": -1.43}, {"member": "Ar", "r²SCAN": -2.33, "PBEsol": -2.09, "RPBE": -2.32}, {"member": "Ca", "note": "For Ca in place of Rh, with one Rh vacancy, at the boundary: in this narrow cell it can travel through its periodic image, by a closed row of displaced atoms or by leaving a part of itself behind, which is no lone defect's route. Such forms, and the hops whose proposed paths do so, were set aside. For Ca in place of Rh, with one Rh vacancy, at the boundary: its highest hop along [001] moves 4 atoms at once, by 6.9 Å in all, in a cell only 8.5 Å wide, so its barrier may depend on that width.", "r²SCAN": -1.93, "PBEsol": -1.93, "RPBE": -1.93}, {"member": "Sc", "note": "For Sc in place of Rh, with one Rh vacancy, at the boundary: in this narrow cell it can travel through its periodic image, by a closed row of displaced atoms or by leaving a part of itself behind, which is no lone defect's route. Such forms, and the hops whose proposed paths do so, were set aside. ", "r²SCAN": -0.54, "PBEsol": -0.63, "RPBE": -0.56}, {"member": "Ti", "r²SCAN": -0.07, "PBEsol": -0.08, "RPBE": -0.06}, {"member": "V", "r²SCAN": -0.2, "PBEsol": -0.21, "RPBE": -0.16}, {"member": "Cr", "r²SCAN": -0.08, "PBEsol": -0.29, "RPBE": -0.16}, {"member": "Mn", "r²SCAN": -0.08, "PBEsol": -0.15, "RPBE": -0.09}, {"member": "Co", "r²SCAN": -0.25, "PBEsol": -0.27, "RPBE": -0.21}, {"member": "Ni", "r²SCAN": -0.18, "PBEsol": -0.25, "RPBE": -0.19}, {"member": "Cu", "r²SCAN": -0.2, "PBEsol": -0.26, "RPBE": -0.19}, {"member": "Zn", "r²SCAN": -0.25, "PBEsol": -0.32, "RPBE": -0.24}, {"member": "Ga", "r²SCAN": -0.46, "PBEsol": -0.52, "RPBE": -0.43}, {"member": "Ge", "r²SCAN": -0.84, "PBEsol": -0.87, "RPBE": -0.77}, {"member": "As", "r²SCAN": -1.28, "PBEsol": -1.29, "RPBE": -1.17}, {"member": "Se", "r²SCAN": -1.52, "PBEsol": -1.51, "RPBE": -1.35}, {"member": "Br", "r²SCAN": -1.49, "PBEsol": -1.48, "RPBE": -1.33}, {"member": "Y", "r²SCAN": -2.02, "PBEsol": -2.07, "RPBE": -1.88}, {"member": "Zr", "r²SCAN": -0.61, "PBEsol": -0.73, "RPBE": -0.57}, {"member": "Nb", "r²SCAN": -0.1, "PBEsol": -0.17, "RPBE": -0.08}, {"member": "Mo", "r²SCAN": -0.06, "PBEsol": -0.07, "RPBE": -0.05}, {"member": "Ru", "note": "For Ru in place of Rh, with one Rh vacancy, in the perfect crystal: the final single point at its highest point in any direction is magnetic, which lowers it by 0.15 eV in r²SCAN, and it wasn't relaxed in that state.", "r²SCAN": -0.06, "PBEsol": -0.05, "RPBE": -0.05}, {"member": "Pd", "r²SCAN": -0.42, "PBEsol": -0.4, "RPBE": -0.4}, {"member": "Ag", "r²SCAN": -0.81, "PBEsol": -0.79, "RPBE": -0.78}, {"member": "In", "r²SCAN": -0.76, "PBEsol": -0.84, "RPBE": -0.75}, {"member": "Sn", "r²SCAN": -0.59, "PBEsol": -0.69, "RPBE": -0.59}, {"member": "Sb", "r²SCAN": -0.76, "PBEsol": -0.8, "RPBE": -0.71}, {"member": "Te", "r²SCAN": -1.11, "PBEsol": -1.13, "RPBE": -1.03}, {"member": "La", "note": "For La as an interstitial, or on a site beside an interstitial Rh atom, at the boundary: in this narrow cell it can travel through its periodic image, by a closed row of displaced atoms or by leaving a part of itself behind, which is no lone defect's route. Such forms, and the hops whose proposed paths do so, were set aside. ", "r²SCAN": -3.39, "PBEsol": -3.31, "RPBE": -3.11}, {"member": "Hf", "note": "For Hf in place of Rh, with one Rh vacancy, at the boundary: in this narrow cell it can travel through its periodic image, by a closed row of displaced atoms or by leaving a part of itself behind, which is no lone defect's route. Such forms, and the hops whose proposed paths do so, were set aside. ", "r²SCAN": -0.45, "PBEsol": -0.6, "RPBE": -0.46}, {"member": "Ta", "r²SCAN": -0.1, "PBEsol": -0.12, "RPBE": -0.09}, {"member": "W", "r²SCAN": -0.06, "PBEsol": -0.08, "RPBE": -0.06}, {"member": "Re", "note": "For Re in place of Rh, with one Rh vacancy, in the perfect crystal: the final single point at its highest point in any direction is magnetic, which lowers it by 0.09 eV in r²SCAN, and it wasn't relaxed in that state.", "r²SCAN": -0.1, "PBEsol": -0.07, "RPBE": -0.09}, {"member": "Os", "note": "For Os in place of Rh, with one Rh vacancy, in the perfect crystal: the final single point at its highest point in any direction is magnetic, which lowers it by 0.06 eV in r²SCAN, and it wasn't relaxed in that state.", "r²SCAN": -0.1, "PBEsol": -0.07, "RPBE": -0.09}, {"member": "Ir", "note": "For Ir as an interstitial, or on a site beside an interstitial Rh atom, at the boundary: at its highest point along [001] the two sides have sheared by 0.4 Å, which one defect couldn't do to a wide boundary, so that barrier may depend on the cell's width.", "r²SCAN": -0.04, "PBEsol": -0.02, "RPBE": -0.03}, {"member": "Pt", "r²SCAN": -0.29, "PBEsol": -0.28, "RPBE": -0.25}, {"member": "Au", "r²SCAN": -0.78, "PBEsol": -0.76, "RPBE": -0.72}, {"member": "Pb", "note": "For Pb in place of Rh, with one Rh vacancy, at the boundary: in this narrow cell it can travel through its periodic image, by a closed row of displaced atoms or by leaving a part of itself behind, which is no lone defect's route. Such forms, and the hops whose proposed paths do so, were set aside. ", "r²SCAN": -1.13, "PBEsol": -1.2, "RPBE": -1.1}, {"member": "Bi", "note": "For Bi in place of Rh, with one Rh vacancy, at the boundary: in this narrow cell it can travel through its periodic image, by a closed row of displaced atoms or by leaving a part of itself behind, which is no lone defect's route. Such forms, and the hops whose proposed paths do so, were set aside. ", "r²SCAN": -1.23, "PBEsol": -1.36, "RPBE": -1.25}], "agreement": {"margin": 0.05, "PBEsol against r²SCAN": {"on_each_member's_sign": {"agree": 50, "disagree": 0, "too_close_to_tell": 2}, "on_each_pair's_order": {"agree": 1199, "disagree": 3, "too_close_to_tell": 124}, "mean_difference": -0.0371, "mean_absolute_difference_as_percent_of_the_mean_size": 7.0, "mean_absolute_difference_in_changes_between_members_as_percent_of_their_mean_size": 9.1}, "RPBE against r²SCAN": {"on_each_member's_sign": {"agree": 49, "disagree": 0, "too_close_to_tell": 3}, "on_each_pair's_order": {"agree": 1204, "disagree": 1, "too_close_to_tell": 121}, "mean_difference": 0.0475, "mean_absolute_difference_as_percent_of_the_mean_size": 6.9, "mean_absolute_difference_in_changes_between_members_as_percent_of_their_mean_size": 9.1}}}, {"quantity": "activation energy in the easiest direction less the perfect crystal's, in eV", "methods_and_checks": [{"for": ["H", "Li", "Be", "B", "C", "N", "O", "F", "Mg", "Al", "Si", "P", "S", "Cl", "Ar", "Ca", "Sc", "Ti", "V", "Ni", "Cu", "Zn", "Ga", "Ge", "As", "Se", "Br", "Y", "Zr", "Nb", "Mo", "Ru", "Rh's own atoms", "Pd", "Ag", "In", "Sn", "Sb", "Te", "La", "Hf", "Ta", "W", "Re", "Os", "Ir", "Pt", "Au", "Pb", "Bi"], "about": "r²SCAN forms and saddles in the DFT code, from a learned potential's search, with the other methods as single points on those structures, scaled to their own lattices. They're at 0 K, with one defect in a small periodic cell. Each activation energy counts from the lowest state in its own cell, so a boundary that binds the mover can have a higher one than the crystal and still carry more. H, B, C, N and O were made to travel only as interstitials. This sort missed its lab check, of activation energies in metals. Differences between guests in one metal were off by 0.41 eV, or 148% of their measured size. Differences between metals' self-diffusion were off by 0.50 eV, or 54% of their measured size. Most guests' measurements are of the triple product, which includes segregation, and were compared with the route's top over the guest in the perfect crystal. The median of three of our higher-energy boundaries stood for a polycrystal. Each was taken in its easiest direction, though a real polycrystal needs the harder ones too."}, {"for": ["Cr", "Mn", "Co"], "about": "r²SCAN forms and saddles in the DFT code, from a learned potential's search, with the other methods as single points on those structures, scaled to their own lattices. They're at 0 K, with one defect in a small periodic cell. Each activation energy counts from the lowest state in its own cell, so a boundary that binds the mover can have a higher one than the crystal and still carry more. H, B, C, N and O were made to travel only as interstitials. This sort missed its lab check, of activation energies in metals. Differences between guests in one metal were off by 0.41 eV, or 148% of their measured size. Differences between metals' self-diffusion were off by 0.50 eV, or 54% of their measured size. Most guests' measurements are of the triple product, which includes segregation, and were compared with the route's top over the guest in the perfect crystal. The median of three of our higher-energy boundaries stood for a polycrystal. Each was taken in its easiest direction, though a real polycrystal needs the harder ones too."}], "members": [{"member": "H", "r²SCAN": -0.07, "PBEsol": -0.09, "RPBE": -0.09}, {"member": "Li", "note": "For Li in place of Rh, with one Rh vacancy, at the boundary: in this narrow cell it can travel through its periodic image, by a closed row of displaced atoms or by leaving a part of itself behind, which is no lone defect's route. Such forms, and the hops whose proposed paths do so, were set aside. ", "r²SCAN": -2.1, "PBEsol": -2.25, "RPBE": -1.88}, {"member": "Be", "r²SCAN": -1.3, "PBEsol": -1.52, "RPBE": -1.19}, {"member": "B", "r²SCAN": -0.76, "PBEsol": -0.84, "RPBE": -0.73}, {"member": "C", "r²SCAN": -0.47, "PBEsol": -0.5, "RPBE": -0.46}, {"member": "N", "r²SCAN": -0.56, "PBEsol": -0.56, "RPBE": -0.56}, {"member": "O", "r²SCAN": -0.67, "PBEsol": -0.59, "RPBE": -0.67}, {"member": "F", "r²SCAN": -1.69, "PBEsol": -1.68, "RPBE": -1.68}, {"member": "Mg", "r²SCAN": -1.31, "PBEsol": -1.49, "RPBE": -1.2}, {"member": "Al", "r²SCAN": -1.73, "PBEsol": -1.9, "RPBE": -1.61}, {"member": "Si", "note": "For Si in place of Rh, with one Rh vacancy, at the boundary: in this narrow cell it can travel through its periodic image, by a closed row of displaced atoms or by leaving a part of itself behind, which is no lone defect's route. Such forms, and the hops whose proposed paths do so, were set aside. ", "r²SCAN": -1.38, "PBEsol": -1.65, "RPBE": -1.29}, {"member": "P", "r²SCAN": -0.72, "PBEsol": -0.99, "RPBE": -0.61}, {"member": "S", "r²SCAN": -1.07, "PBEsol": -1.33, "RPBE": -1.04}, {"member": "Cl", "r²SCAN": -1.77, "PBEsol": -2.1, "RPBE": -1.7}, {"member": "Ar", "r²SCAN": -0.57, "PBEsol": -0.78, "RPBE": -0.51}, {"member": "Ca", "note": "For Ca in place of Rh, with one Rh vacancy, at the boundary: in this narrow cell it can travel through its periodic image, by a closed row of displaced atoms or by leaving a part of itself behind, which is no lone defect's route. Such forms, and the hops whose proposed paths do so, were set aside. For Ca in place of Rh, with one Rh vacancy, at the boundary: its highest hop along [001] moves 4 atoms at once, by 6.9 Å in all, in a cell only 8.5 Å wide, so its barrier may depend on that width.", "r²SCAN": -0.47, "PBEsol": -0.55, "RPBE": -0.4}, {"member": "Sc", "note": "For Sc in place of Rh, with one Rh vacancy, at the boundary: in this narrow cell it can travel through its periodic image, by a closed row of displaced atoms or by leaving a part of itself behind, which is no lone defect's route. Such forms, and the hops whose proposed paths do so, were set aside. ", "r²SCAN": -1.15, "PBEsol": -1.26, "RPBE": -1.08}, {"member": "Ti", "r²SCAN": -1.72, "PBEsol": -2.01, "RPBE": -1.63}, {"member": "V", "r²SCAN": -1.77, "PBEsol": -2.01, "RPBE": -1.67}, {"member": "Cr", "r²SCAN": -1.87, "PBEsol": -1.92, "RPBE": -1.68}, {"member": "Mn", "r²SCAN": -1.79, "PBEsol": -2.03, "RPBE": -1.7}, {"member": "Co", "r²SCAN": -1.82, "PBEsol": -2.06, "RPBE": -1.72}, {"member": "Ni", "r²SCAN": -1.92, "PBEsol": -2.14, "RPBE": -1.79}, {"member": "Cu", "r²SCAN": -1.84, "PBEsol": -2.03, "RPBE": -1.68}, {"member": "Zn", "r²SCAN": -1.71, "PBEsol": -1.93, "RPBE": -1.61}, {"member": "Ga", "r²SCAN": -1.58, "PBEsol": -1.76, "RPBE": -1.46}, {"member": "Ge", "r²SCAN": -1.41, "PBEsol": -1.6, "RPBE": -1.31}, {"member": "As", "r²SCAN": -1.18, "PBEsol": -1.43, "RPBE": -1.12}, {"member": "Se", "r²SCAN": -1.27, "PBEsol": -1.55, "RPBE": -1.24}, {"member": "Br", "r²SCAN": -1.55, "PBEsol": -1.91, "RPBE": -1.46}, {"member": "Y", "r²SCAN": -0.38, "PBEsol": -0.56, "RPBE": -0.4}, {"member": "Zr", "r²SCAN": -1.2, "PBEsol": -1.35, "RPBE": -1.13}, {"member": "Nb", "r²SCAN": -1.5, "PBEsol": -1.7, "RPBE": -1.45}, {"member": "Mo", "r²SCAN": -1.8, "PBEsol": -1.9, "RPBE": -1.74}, {"member": "Ru", "note": "For Ru in place of Rh, with one Rh vacancy, in the perfect crystal: the final single point at its highest point in any direction is magnetic, which lowers it by 0.15 eV in r²SCAN, and it wasn't relaxed in that state.", "r²SCAN": -1.76, "PBEsol": -2.15, "RPBE": -1.79}, {"member": "Rh's own atoms", "r²SCAN": -1.74, "PBEsol": -1.97, "RPBE": -1.64}, {"member": "Pd", "r²SCAN": -1.18, "PBEsol": -1.38, "RPBE": -1.11}, {"member": "Ag", "r²SCAN": -0.89, "PBEsol": -1.11, "RPBE": -0.85}, {"member": "In", "r²SCAN": -1.13, "PBEsol": -1.31, "RPBE": -1.06}, {"member": "Sn", "r²SCAN": -1.41, "PBEsol": -1.57, "RPBE": -1.33}, {"member": "Sb", "r²SCAN": -1.38, "PBEsol": -1.58, "RPBE": -1.3}, {"member": "Te", "r²SCAN": -1.1, "PBEsol": -1.31, "RPBE": -1.04}, {"member": "La", "note": "For La as an interstitial, or on a site beside an interstitial Rh atom, at the boundary: in this narrow cell it can travel through its periodic image, by a closed row of displaced atoms or by leaving a part of itself behind, which is no lone defect's route. Such forms, and the hops whose proposed paths do so, were set aside. ", "r²SCAN": 0.66, "PBEsol": 0.4, "RPBE": 0.53}, {"member": "Hf", "note": "For Hf in place of Rh, with one Rh vacancy, at the boundary: in this narrow cell it can travel through its periodic image, by a closed row of displaced atoms or by leaving a part of itself behind, which is no lone defect's route. Such forms, and the hops whose proposed paths do so, were set aside. ", "r²SCAN": -1.17, "PBEsol": -1.26, "RPBE": -1.07}, {"member": "Ta", "r²SCAN": -1.47, "PBEsol": -1.71, "RPBE": -1.4}, {"member": "W", "r²SCAN": -1.96, "PBEsol": -2.01, "RPBE": -1.88}, {"member": "Re", "note": "For Re in place of Rh, with one Rh vacancy, in the perfect crystal: the final single point at its highest point in any direction is magnetic, which lowers it by 0.09 eV in r²SCAN, and it wasn't relaxed in that state.", "r²SCAN": -2.18, "PBEsol": -2.44, "RPBE": -2.15}, {"member": "Os", "note": "For Os in place of Rh, with one Rh vacancy, in the perfect crystal: the final single point at its highest point in any direction is magnetic, which lowers it by 0.06 eV in r²SCAN, and it wasn't relaxed in that state.", "r²SCAN": -2.07, "PBEsol": -2.37, "RPBE": -2.04}, {"member": "Ir", "note": "For Ir as an interstitial, or on a site beside an interstitial Rh atom, at the boundary: at its highest point along [001] the two sides have sheared by 0.4 Å, which one defect couldn't do to a wide boundary, so that barrier may depend on the cell's width.", "r²SCAN": -1.85, "PBEsol": -2.07, "RPBE": -1.78}, {"member": "Pt", "r²SCAN": -1.22, "PBEsol": -1.42, "RPBE": -1.21}, {"member": "Au", "r²SCAN": -0.86, "PBEsol": -1.07, "RPBE": -0.85}, {"member": "Pb", "note": "For Pb in place of Rh, with one Rh vacancy, at the boundary: in this narrow cell it can travel through its periodic image, by a closed row of displaced atoms or by leaving a part of itself behind, which is no lone defect's route. Such forms, and the hops whose proposed paths do so, were set aside. ", "r²SCAN": -1.06, "PBEsol": -1.23, "RPBE": -0.99}, {"member": "Bi", "note": "For Bi in place of Rh, with one Rh vacancy, at the boundary: in this narrow cell it can travel through its periodic image, by a closed row of displaced atoms or by leaving a part of itself behind, which is no lone defect's route. Such forms, and the hops whose proposed paths do so, were set aside. ", "r²SCAN": -1.1, "PBEsol": -1.23, "RPBE": -0.96}], "agreement": {"margin": 0.05, "PBEsol against r²SCAN": {"on_each_member's_sign": {"agree": 53, "disagree": 0}, "on_each_pair's_order": {"agree": 1217, "disagree": 20, "too_close_to_tell": 141}, "mean_difference": -0.185, "mean_absolute_difference_as_percent_of_the_mean_size": 14.2, "mean_absolute_difference_in_changes_between_members_as_percent_of_their_mean_size": 16.8}, "RPBE against r²SCAN": {"on_each_member's_sign": {"agree": 53, "disagree": 0}, "on_each_pair's_order": {"agree": 1250, "disagree": 4, "too_close_to_tell": 124}, "mean_difference": 0.0672, "mean_absolute_difference_as_percent_of_the_mean_size": 5.6, "mean_absolute_difference_in_changes_between_members_as_percent_of_their_mean_size": 9.9}}}, {"quantity": "activation energy of that mover's dilute flux in the easiest direction less the perfect crystal's, in eV (with the segregation energy counted)", "methods_and_checks": [{"for": ["H", "Li", "Be", "B", "C", "N", "O", "F", "Mg", "Al", "Si", "P", "S", "Cl", "Ar", "Ca", "Sc", "Ti", "V", "Ni", "Cu", "Zn", "Ga", "Ge", "As", "Se", "Br", "Y", "Zr", "Nb", "Mo", "Ru", "Pd", "Ag", "In", "Sn", "Sb", "Te", "La", "Hf", "Ta", "W", "Re", "Os", "Ir", "Pt", "Au", "Pb", "Bi"], "about": "r²SCAN forms and saddles in the DFT code, from a learned potential's search, with the other methods as single points on those structures, scaled to their own lattices. They're at 0 K, with one defect in a small periodic cell. Each activation energy counts from the lowest state in its own cell, so a boundary that binds the mover can have a higher one than the crystal and still carry more. H, B, C, N and O were made to travel only as interstitials. This sort missed its lab check, of activation energies in metals. Differences between guests in one metal were off by 0.41 eV, or 148% of their measured size. Differences between metals' self-diffusion were off by 0.50 eV, or 54% of their measured size. Most guests' measurements are of the triple product, which includes segregation, and were compared with the route's top over the guest in the perfect crystal. The median of three of our higher-energy boundaries stood for a polycrystal. Each was taken in its easiest direction, though a real polycrystal needs the harder ones too."}, {"for": ["Cr", "Mn", "Co"], "about": "r²SCAN forms and saddles in the DFT code, from a learned potential's search, with the other methods as single points on those structures, scaled to their own lattices. They're at 0 K, with one defect in a small periodic cell. Each activation energy counts from the lowest state in its own cell, so a boundary that binds the mover can have a higher one than the crystal and still carry more. H, B, C, N and O were made to travel only as interstitials. This sort missed its lab check, of activation energies in metals. Differences between guests in one metal were off by 0.41 eV, or 148% of their measured size. Differences between metals' self-diffusion were off by 0.50 eV, or 54% of their measured size. Most guests' measurements are of the triple product, which includes segregation, and were compared with the route's top over the guest in the perfect crystal. The median of three of our higher-energy boundaries stood for a polycrystal. Each was taken in its easiest direction, though a real polycrystal needs the harder ones too."}], "members": [{"member": "H", "r²SCAN": -0.53, "PBEsol": -0.56, "RPBE": -0.47}, {"member": "Li", "note": "For Li in place of Rh, with one Rh vacancy, at the boundary: in this narrow cell it can travel through its periodic image, by a closed row of displaced atoms or by leaving a part of itself behind, which is no lone defect's route. Such forms, and the hops whose proposed paths do so, were set aside. ", "r²SCAN": -2.31, "PBEsol": -2.59, "RPBE": -2.12}, {"member": "Be", "r²SCAN": -2.46, "PBEsol": -2.79, "RPBE": -2.32}, {"member": "B", "r²SCAN": -1.95, "PBEsol": -2.12, "RPBE": -1.76}, {"member": "C", "r²SCAN": -1.51, "PBEsol": -1.58, "RPBE": -1.34}, {"member": "N", "r²SCAN": -1.74, "PBEsol": -1.78, "RPBE": -1.6}, {"member": "O", "r²SCAN": -2.16, "PBEsol": -2.24, "RPBE": -2.04}, {"member": "F", "r²SCAN": -3.06, "PBEsol": -3.07, "RPBE": -2.91}, {"member": "Mg", "r²SCAN": -1.74, "PBEsol": -2.01, "RPBE": -1.67}, {"member": "Al", "r²SCAN": -2.0, "PBEsol": -2.25, "RPBE": -1.88}, {"member": "Si", "note": "For Si in place of Rh, with one Rh vacancy, at the boundary: in this narrow cell it can travel through its periodic image, by a closed row of displaced atoms or by leaving a part of itself behind, which is no lone defect's route. Such forms, and the hops whose proposed paths do so, were set aside. ", "r²SCAN": -2.29, "PBEsol": -2.6, "RPBE": -2.17}, {"member": "P", "r²SCAN": -2.61, "PBEsol": -2.87, "RPBE": -2.45}, {"member": "S", "r²SCAN": -2.87, "PBEsol": -3.14, "RPBE": -2.69}, {"member": "Cl", "r²SCAN": -3.32, "PBEsol": -3.68, "RPBE": -3.13}, {"member": "Ar", "r²SCAN": -2.9, "PBEsol": -2.87, "RPBE": -2.83}, {"member": "Ca", "note": "For Ca in place of Rh, with one Rh vacancy, at the boundary: in this narrow cell it can travel through its periodic image, by a closed row of displaced atoms or by leaving a part of itself behind, which is no lone defect's route. Such forms, and the hops whose proposed paths do so, were set aside. For Ca in place of Rh, with one Rh vacancy, at the boundary: its highest hop along [001] moves 4 atoms at once, by 6.9 Å in all, in a cell only 8.5 Å wide, so its barrier may depend on that width.", "r²SCAN": -2.4, "PBEsol": -2.49, "RPBE": -2.33}, {"member": "Sc", "note": "For Sc in place of Rh, with one Rh vacancy, at the boundary: in this narrow cell it can travel through its periodic image, by a closed row of displaced atoms or by leaving a part of itself behind, which is no lone defect's route. Such forms, and the hops whose proposed paths do so, were set aside. ", "r²SCAN": -1.69, "PBEsol": -1.89, "RPBE": -1.64}, {"member": "Ti", "r²SCAN": -1.79, "PBEsol": -2.09, "RPBE": -1.69}, {"member": "V", "r²SCAN": -1.97, "PBEsol": -2.21, "RPBE": -1.83}, {"member": "Cr", "r²SCAN": -1.95, "PBEsol": -2.21, "RPBE": -1.84}, {"member": "Mn", "r²SCAN": -1.87, "PBEsol": -2.18, "RPBE": -1.79}, {"member": "Co", "r²SCAN": -2.07, "PBEsol": -2.33, "RPBE": -1.93}, {"member": "Ni", "r²SCAN": -2.11, "PBEsol": -2.39, "RPBE": -1.98}, {"member": "Cu", "r²SCAN": -2.04, "PBEsol": -2.29, "RPBE": -1.87}, {"member": "Zn", "r²SCAN": -1.96, "PBEsol": -2.25, "RPBE": -1.85}, {"member": "Ga", "r²SCAN": -2.04, "PBEsol": -2.28, "RPBE": -1.89}, {"member": "Ge", "r²SCAN": -2.24, "PBEsol": -2.47, "RPBE": -2.09}, {"member": "As", "r²SCAN": -2.45, "PBEsol": -2.72, "RPBE": -2.29}, {"member": "Se", "r²SCAN": -2.79, "PBEsol": -3.06, "RPBE": -2.6}, {"member": "Br", "r²SCAN": -3.05, "PBEsol": -3.38, "RPBE": -2.8}, {"member": "Y", "r²SCAN": -2.4, "PBEsol": -2.63, "RPBE": -2.28}, {"member": "Zr", "r²SCAN": -1.81, "PBEsol": -2.07, "RPBE": -1.7}, {"member": "Nb", "r²SCAN": -1.61, "PBEsol": -1.87, "RPBE": -1.53}, {"member": "Mo", "r²SCAN": -1.86, "PBEsol": -1.97, "RPBE": -1.79}, {"member": "Ru", "note": "For Ru in place of Rh, with one Rh vacancy, in the perfect crystal: the final single point at its highest point in any direction is magnetic, which lowers it by 0.15 eV in r²SCAN, and it wasn't relaxed in that state.", "r²SCAN": -1.82, "PBEsol": -2.2, "RPBE": -1.84}, {"member": "Pd", "r²SCAN": -1.6, "PBEsol": -1.78, "RPBE": -1.51}, {"member": "Ag", "r²SCAN": -1.69, "PBEsol": -1.9, "RPBE": -1.63}, {"member": "In", "r²SCAN": -1.89, "PBEsol": -2.15, "RPBE": -1.81}, {"member": "Sn", "r²SCAN": -2.0, "PBEsol": -2.27, "RPBE": -1.92}, {"member": "Sb", "r²SCAN": -2.13, "PBEsol": -2.37, "RPBE": -2.01}, {"member": "Te", "r²SCAN": -2.22, "PBEsol": -2.44, "RPBE": -2.07}, {"member": "La", "note": "For La as an interstitial, or on a site beside an interstitial Rh atom, at the boundary: in this narrow cell it can travel through its periodic image, by a closed row of displaced atoms or by leaving a part of itself behind, which is no lone defect's route. Such forms, and the hops whose proposed paths do so, were set aside. ", "r²SCAN": -2.73, "PBEsol": -2.92, "RPBE": -2.58}, {"member": "Hf", "note": "For Hf in place of Rh, with one Rh vacancy, at the boundary: in this narrow cell it can travel through its periodic image, by a closed row of displaced atoms or by leaving a part of itself behind, which is no lone defect's route. Such forms, and the hops whose proposed paths do so, were set aside. ", "r²SCAN": -1.62, "PBEsol": -1.86, "RPBE": -1.54}, {"member": "Ta", "r²SCAN": -1.56, "PBEsol": -1.83, "RPBE": -1.49}, {"member": "W", "r²SCAN": -2.02, "PBEsol": -2.09, "RPBE": -1.94}, {"member": "Re", "note": "For Re in place of Rh, with one Rh vacancy, in the perfect crystal: the final single point at its highest point in any direction is magnetic, which lowers it by 0.09 eV in r²SCAN, and it wasn't relaxed in that state.", "r²SCAN": -2.29, "PBEsol": -2.52, "RPBE": -2.24}, {"member": "Os", "note": "For Os in place of Rh, with one Rh vacancy, in the perfect crystal: the final single point at its highest point in any direction is magnetic, which lowers it by 0.06 eV in r²SCAN, and it wasn't relaxed in that state.", "r²SCAN": -2.17, "PBEsol": -2.44, "RPBE": -2.13}, {"member": "Ir", "note": "For Ir as an interstitial, or on a site beside an interstitial Rh atom, at the boundary: at its highest point along [001] the two sides have sheared by 0.4 Å, which one defect couldn't do to a wide boundary, so that barrier may depend on the cell's width.", "r²SCAN": -1.88, "PBEsol": -2.09, "RPBE": -1.81}, {"member": "Pt", "r²SCAN": -1.51, "PBEsol": -1.71, "RPBE": -1.46}, {"member": "Au", "r²SCAN": -1.64, "PBEsol": -1.83, "RPBE": -1.57}, {"member": "Pb", "note": "For Pb in place of Rh, with one Rh vacancy, at the boundary: in this narrow cell it can travel through its periodic image, by a closed row of displaced atoms or by leaving a part of itself behind, which is no lone defect's route. Such forms, and the hops whose proposed paths do so, were set aside. ", "r²SCAN": -2.19, "PBEsol": -2.43, "RPBE": -2.09}, {"member": "Bi", "note": "For Bi in place of Rh, with one Rh vacancy, at the boundary: in this narrow cell it can travel through its periodic image, by a closed row of displaced atoms or by leaving a part of itself behind, which is no lone defect's route. Such forms, and the hops whose proposed paths do so, were set aside. ", "r²SCAN": -2.33, "PBEsol": -2.59, "RPBE": -2.21}], "agreement": {"margin": 0.05, "PBEsol against r²SCAN": {"on_each_member's_sign": {"agree": 52, "disagree": 0}, "on_each_pair's_order": {"agree": 1169, "disagree": 17, "too_close_to_tell": 140}, "mean_difference": -0.221, "mean_absolute_difference_as_percent_of_the_mean_size": 10.6, "mean_absolute_difference_in_changes_between_members_as_percent_of_their_mean_size": 18.1}, "RPBE against r²SCAN": {"on_each_member's_sign": {"agree": 52, "disagree": 0}, "on_each_pair's_order": {"agree": 1189, "disagree": 1, "too_close_to_tell": 136}, "mean_difference": 0.113, "mean_absolute_difference_as_percent_of_the_mean_size": 5.4, "mean_absolute_difference_in_changes_between_members_as_percent_of_their_mean_size": 10.8}}}]}